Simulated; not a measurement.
{"material": "amorphous Al₄₁Sr₃₀Si₂₉ oxide", "family": "silicate, aluminate and oxynitride glasses", "design": {"Al": 41, "Mg": 0, "Sr": 30, "La": 0, "Y": 0, "Sc": 0, "Ta": 0, "Ti": 0, "nitrogen": 0}, "nominal_atomic_percent": {"Al": 16.43, "Sr": 12.02, "Si": 11.62, "O": 59.92}, "method": "One small cell of this glass, which a learned potential quenched from the melt. r²SCAN in the DFT code relaxed the atoms without spin, in a cell whose volume the potential had set, and HSE06 was run on the result. A gap lies between a cell's highest filled and lowest empty levels at Γ, so tail and defect states count. The formation energy is from the elements' crystals and O₂ and N₂ molecules, with no correction. The quench is many orders of magnitude faster than any real melt's, and the glass has no hydrogen or pores, so a deposited film may be denser or lighter. This composition may crystallise or unmix when it is really melted.", "check_against_measurements": "None of these values has been checked against measurements.", "atoms_in_the_cell": {"Al": 12, "O": 47, "Si": 10, "Sr": 9}, "shows_crystalline_order": false, "formation_energy_ev_per_atom": -3.151, "r2scan_gap_ev": 4.414, "hse06_gap_ev": 5.431, "relaxation": {"converged": true, "steps": 5, "energy_change_ev": -0.059, "largest_force_left_ev_per_angstrom": 0.062}, "structure_from_the_learned_potential": {"cubic_cell_side_angstrom": 10.394, "positions_angstrom": {"Al": [[9.886, 4.336, 6.38], [3.668, 9.993, 7.437], [4.564, 4.034, 4.338], [9.72, 5.12, 2.525], [9.108, 2.402, 1.235], [1.727, 5.491, 4.322], [2.349, 0.93, 10.236], [10.068, 7.276, 7.662], [9.106, 7.526, 0.597], [4.517, 0.388, 2.301], [8.474, 9.194, 6.202], [8.111, 6.512, 5.158]], "O": [[7.48, 1.684, 7.728], [6.289, 6.43, 5.085], [8.654, 5.56, 3.836], [10.254, 8.523, 1.461], [9.471, 2.471, 9.908], [4.14, 1.026, 6.541], [2.452, 9.114, 6.548], [9.111, 6.02, 6.619], [10.024, 8.86, 6.891], [4.999, 8.938, 7.331], [7.507, 3.145, 1.16], [0.315, 1.374, 7.792], [3.229, 5.258, 0.084], [8.186, 8.235, 4.804], [4.917, 4.467, 6.016], [5.191, 9.247, 1.637], [10.137, 3.453, 2.128], [0.85, 0.15, 0.302], [7.522, 8.808, 7.617], [8.579, 0.467, 5.593], [1.887, 7.203, 4.835], [5.926, 1.455, 2.311], [9.209, 0.7, 1.814], [1.001, 4.477, 5.522], [6.759, 0.119, 10.203], [5.997, 5.564, 0.357], [5.853, 8.094, 9.647], [4.666, 10.361, 4.051], [8.905, 5.897, 1.159], [8.68, 3.157, 5.866], [1.762, 2.589, 9.663], [7.597, 8.364, 1.163], [3.343, 0.241, 9.006], [4.943, 4.103, 8.78], [9.383, 7.328, 9.274], [0.938, 5.762, 2.774], [3.225, 1.06, 1.359], [5.873, 4.032, 3.133], [3.786, 6.678, 6.531], [3.946, 2.414, 4.333], [6.132, 6.504, 7.632], [4.843, 3.284, 0.832], [6.393, 1.686, 5.239], [3.288, 5.012, 3.693], [1.027, 10.106, 3.085], [1.392, 6.83, 7.474], [0.066, 4.036, 8.077]], "Si": [[2.37, 7.512, 6.353], [4.79, 1.249, 5.073], [0.167, 10.13, 1.733], [0.312, 2.584, 8.835], [6.074, 2.997, 1.898], [7.779, 1.835, 6.169], [5.287, 6.009, 6.297], [4.739, 4.706, 10.275], [6.131, 8.114, 8.059], [6.309, 9.118, 0.433]], "Sr": [[7.926, 4.872, 9.433], [0.824, 0.352, 5.623], [8.965, 0.036, 9.052], [2.653, 4.653, 7.956], [2.302, 3.64, 1.714], [7.415, 10.129, 3.317], [6.663, 6.307, 2.476], [2.112, 7.871, 2.438], [5.427, 1.73, 8.93]]}}, "structure_relaxed_by_dft": {"cubic_cell_side_angstrom": 10.394, "positions_angstrom": {"Al": [[9.894, 4.327, 6.379], [3.647, 9.998, 7.436], [4.578, 4.044, 4.348], [9.718, 5.106, 2.526], [9.111, 2.402, 1.233], [1.73, 5.473, 4.329], [2.344, 0.931, 10.237], [10.068, 7.268, 7.659], [9.102, 7.522, 0.591], [4.527, 0.403, 2.289], [8.471, 9.182, 6.187], [8.113, 6.507, 5.152]], "O": [[7.475, 1.64, 7.719], [6.292, 6.435, 5.078], [8.654, 5.541, 3.841], [10.245, 8.536, 1.447], [9.479, 2.453, 9.902], [4.116, 1.025, 6.524], [2.442, 9.111, 6.532], [9.124, 6.019, 6.61], [10.016, 8.856, 6.896], [4.99, 8.959, 7.331], [7.515, 3.158, 1.176], [0.315, 1.38, 7.78], [3.251, 5.235, 0.058], [8.186, 8.23, 4.78], [4.923, 4.48, 6.026], [5.209, 9.265, 1.622], [10.151, 3.445, 2.123], [0.841, 0.173, 0.318], [7.512, 8.809, 7.597], [8.582, 0.46, 5.585], [1.842, 7.187, 4.85], [5.938, 1.461, 2.327], [9.202, 0.705, 1.827], [0.998, 4.447, 5.508], [6.798, 0.125, 10.206], [6.004, 5.565, 0.382], [5.86, 8.119, 9.645], [4.651, 10.364, 4.039], [8.906, 5.893, 1.161], [8.678, 3.144, 5.886], [1.761, 2.59, 9.662], [7.6, 8.361, 1.163], [3.331, 0.239, 9.006], [4.988, 4.086, 8.807], [9.374, 7.324, 9.268], [0.94, 5.745, 2.777], [3.228, 1.06, 1.354], [5.895, 4.041, 3.151], [3.776, 6.684, 6.504], [3.954, 2.425, 4.329], [6.108, 6.527, 7.626], [4.85, 3.289, 0.857], [6.383, 1.667, 5.245], [3.304, 5.03, 3.703], [1.007, 10.109, 3.094], [1.395, 6.83, 7.486], [0.074, 4.033, 8.077]], "Si": [[2.356, 7.508, 6.35], [4.778, 1.245, 5.062], [0.156, 10.139, 1.735], [0.316, 2.584, 8.829], [6.081, 3.006, 1.913], [7.776, 1.821, 6.17], [5.284, 6.028, 6.286], [4.758, 4.692, 10.287], [6.118, 8.132, 8.053], [6.332, 9.131, 0.426]], "Sr": [[7.898, 4.865, 9.442], [0.822, 0.358, 5.598], [8.977, 0.04, 9.02], [2.681, 4.655, 8.01], [2.305, 3.646, 1.706], [7.423, 10.145, 3.321], [6.651, 6.322, 2.482], [2.052, 7.883, 2.475], [5.438, 1.707, 8.934]]}}, "run_times": ["a learned potential's quench at 7 K/ps in LAMMPS, 4 melts to a run, 4 runs (399 to 402 atoms): 3,981 to 4,744 s each on 4 vCPUs (AMD EPYC).", "a learned potential's quench of 6 small cells in LAMMPS (82 atoms): 264 s on 4 vCPUs (AMD EPYC).", "r²SCAN relaxation, 5 runs (78 to 82 atoms): 28 to 59 s each on 16 vCPUs (Intel Xeon).", "r²SCAN single point, 5 runs (78 to 82 atoms): 12 to 19 s each on 16 vCPUs (Intel Xeon).", "HSE06 single point, 5 runs (78 to 82 atoms): 28 to 37 s each on 16 vCPUs (Intel Xeon)."]}